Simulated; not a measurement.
{"formula": "TiTa2S4", "space_group": "C2/m", "property": "orbital make-up of the electronic states", "method": {"name": "r²SCAN, with Löwdin's projections of the states", "program": "our DFT code", "known_error": "In our tests on 61 crystals, our DFT code and VASP agreed within 0.05 eV on a centre and 1 point on a share nine times in ten, but another choice of orbitals often changes a share by 10 to 60% of itself, and typically moves a centre by 0.1 eV, or by 0.3 for an early metal's d and 0.7 for a metal's p."}, "notes": ["Our DFT code projects the states on free atoms' orbitals, made orthogonal by Löwdin's method, and our own script averages over energy, so counts and shares are approximate.", "A shell's centre is the mean energy of the middle 80% of its filled states, over all its element's atoms, and its marks are the means around their 10% and 90% points. Its count includes its share of the bonds, so a formally empty shell has one too.", "Energies are from the Fermi level, and states are counted down to −17 eV. A shell may have gaps between its marks, so its centre is a mean and needn't be a level. Weight in a distant band can pull a mark far out, and the centre too.", "Densities of states are of both spins, and are converged to about 5%, except beside narrow peaks and in dips. Those at the Fermi level are averaged over about 0.1 eV, so beside a steep edge they take in its tail.", "The rest of the states lies in shells that aren't named, such as most elements' outer s, or in no orbital, as between the atoms. Most metals' empty p shells aren't projected on, so their neighbours' counts and shares take in part of that weight.", "These states are calculated without spin–orbit coupling, which would split Ta 5d.", "The remaining notes are on the crystal's structure and ground state.", "Without a U, r²SCAN can turn an insulating sulfide or selenide with moments into a metal, as r²SCAN did GaV₄S₈ in our tests, though most such metals had no gap in HSE06 either.", "r²SCAN can give a metal moments that are too large, or that the real one lacks, and can choose the wrong order."], "caution": "The crystal's structure or ground state is in some doubt; see the notes after the results.", "structure": {"cell": {"a": 13.35, "b": 3.343, "c": 6.029, "beta": 114.57}, "sites": [["Ti", "2a", 0, 0, 0], ["Ta", "4i", 0.2581, 0, 0.316], ["S", "4i", 0.1059, 0, 0.4451], ["S", "4i", 0.361, 0, 0.0203]], "relaxed_in": "r²SCAN", "starting_structure": "a guess, made by putting other elements into a known structure and scaling its cell"}, "values": {"filled_shells": {"Ti 3d": {"electrons_per_atom": 2.8, "centre_eV": -2.48, "lower_mark_eV": -7.5, "upper_mark_eV": -0.3}, "Ta 5d": {"electrons_per_atom": 4.0, "centre_eV": -3.4, "lower_mark_eV": null, "upper_mark_eV": -0.6}, "S 3p": {"electrons_per_atom": 4.5, "centre_eV": -4.72, "lower_mark_eV": -6.7, "upper_mark_eV": -2.8}}, "states_at_the_fermi_level_per_eV_per_atom": 0.42, "mean_states_per_eV_per_atom_in_ranges_from_the_fermi_level": {"−1.5 to 0 eV": 0.48, "−0.3 to 0 eV": 0.44, "0 to 0.3 eV": 0.41, "0 to 1.5 eV": 0.48}, "shares_at_the_fermi_level_percent": {"Ta 5d": 49, "Ti 3d": 37, "S 3p": 10, "the rest": 4}, "states_at_the_fermi_level_per_eV_per_atom_of_its_element": {"Ti 3d": 1.1, "Ta 5d": 0.72, "S 3p": 0.078}}, "ground_state": {"method": "r²SCAN", "program": "our DFT code", "energy_above_hull_meV_per_atom": 73, "magnetic_order": "antiferromagnetic", "kind_of_order_is_decided_in_this_method": false}, "notes_on_the_results": {"notes": ["Part of Ta 5d lies far down, among the s bands, which pull its lower mark down to −9.6 eV, so that isn't given as a value.", "Within 1.5 eV of the Fermi level the density of states, per eV and atom and averaged over about 0.1 eV, is highest (0.76) at +1.10 eV. Within 1.5 eV of the Fermi level it is lowest (0.18) at +0.45 eV.", "The remaining notes are on the crystal's structure and ground state.", "The magnetic order is undecided, since the lowest states are too close to rank with confidence.", "In its magnetic order, a distortion shifts atoms by up to 0.09 Å, which is averaged out in the structure that is given."]}, "run_times": {"this_property": ["Our DFT code, r²SCAN single point with density of states (28 atoms, 140 k-points, 756-point k-mesh for the density of states, spin-polarised): 5.0 min on 16 vCPUs (AMD EPYC)."]}}